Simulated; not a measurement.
{"material": "Cu2As", "structure_type": "space group P4/nmm", "space_group": "P4/nmm (129)", "method": "Plane-wave PAW DFT, on a perfect, fully ordered crystal. r²SCAN, PBEsol and RPBE each relaxed it at 0 K within its space group, and searched its primitive cell for a lower electronic or magnetic state. Each keeps its own lattice. The main method is r²SCAN, whose lattice and moments any further method takes, with no such search. Spin–orbit coupling is left out unless it's named. The values are thermal means at 295 K over the interpolated bands' Fermi surface, of both spins. ρλ is the resistivity times the mean free path if every state has the same path, and at equal specularity and reflection a lower one usually means that walls and grain boundaries cost less. Its mean is that of the mean conductivity. The ballistic conductance is per area of the named plane. Sheets are counted in the double-zone scheme where the space group sticks bands together. A separate HSE06 run did search for a lower state, and the doubts give its result. These values have no lab check of their own.", "conventional_cell_by_method": {"r²SCAN": {"a_A": 3.7798, "c_A": 5.8661}, "PBEsol": {"a_A": 3.7494, "c_A": 5.8411}, "RPBE": {"a_A": 3.8631, "c_A": 5.9968}}, "primitive_cell_in_r²SCAN": {"vectors_A": [[3.7798, 0.0, 0.0], [0.0, 3.7798, 0.0], [0.0, 0.0, 5.8661]], "fractional_sites": [["Cu", 0.0, 0.0, 0.0], ["Cu", 0.5, 0.5, 0.0], ["Cu", 0.5, 0.0, 0.3009], ["Cu", 0.0, 0.5, 0.6991], ["As", 0.5, 0.0, 0.7143], ["As", 0.0, 0.5, 0.2857]]}, "by_method": {"r²SCAN": {"rho_lambda_1e-16_ohm_m2": {"along a": 9.37, "along c": 13.2, "mean": 10.4}, "ballistic_conductance_1e15_S_m2": {"(001)": 0.611, "(100)": 0.776, "(110)": 0.772, "(101)": 0.723, "(111)": 0.746, "mean over all planes": 0.724}, "area_of_both_spins_per_A2": 29.5, "mean_speed_1e5_m_s": 8.44, "states_per_eV_and_atom": 0.318}, "PBEsol": {"rho_lambda_1e-16_ohm_m2": {"along a": 9.33, "along c": 12.0, "mean": 10.1}, "ballistic_conductance_1e15_S_m2": {"(001)": 0.65, "(100)": 0.786, "(110)": 0.782, "(101)": 0.74, "(111)": 0.761, "mean over all planes": 0.744}, "area_of_both_spins_per_A2": 30.3, "mean_speed_1e5_m_s": 8.41, "states_per_eV_and_atom": 0.323}, "RPBE": {"rho_lambda_1e-16_ohm_m2": {"along a": 9.85, "along c": 12.5, "mean": 10.6}, "ballistic_conductance_1e15_S_m2": {"(001)": 0.623, "(100)": 0.745, "(110)": 0.743, "(101)": 0.703, "(111)": 0.724, "mean over all planes": 0.708}, "area_of_both_spins_per_A2": 28.9, "mean_speed_1e5_m_s": 7.8, "states_per_eV_and_atom": 0.362}, "r²SCAN with spin–orbit coupling": {"rho_lambda_1e-16_ohm_m2": {"along a": 9.48, "along c": 13.1, "mean": 10.4}, "ballistic_conductance_1e15_S_m2": {"(001)": 0.61, "(100)": 0.767, "(110)": 0.763, "(101)": 0.717, "(111)": 0.74, "mean over all planes": 0.718}, "area_of_both_spins_per_A2": 29.3, "mean_speed_1e5_m_s": 8.38, "states_per_eV_and_atom": 0.32}, "LAK": {"rho_lambda_1e-16_ohm_m2": {"along a": 9.42, "along c": 13.8, "mean": 10.5}, "ballistic_conductance_1e15_S_m2": {"(001)": 0.59, "(100)": 0.769, "(110)": 0.764, "(101)": 0.713, "(111)": 0.737, "mean over all planes": 0.712}, "area_of_both_spins_per_A2": 29.0, "mean_speed_1e5_m_s": 8.43, "states_per_eV_and_atom": 0.313}, "TASK": {"rho_lambda_1e-16_ohm_m2": {"along a": 9.37, "along c": 13.8, "mean": 10.5}, "ballistic_conductance_1e15_S_m2": {"(001)": 0.595, "(100)": 0.774, "(110)": 0.768, "(101)": 0.716, "(111)": 0.74, "mean over all planes": 0.716}, "area_of_both_spins_per_A2": 29.2, "mean_speed_1e5_m_s": 8.67, "states_per_eV_and_atom": 0.306}, "HSE06": {"rho_lambda_1e-16_ohm_m2": {"along a": 9.49, "along c": 14.2, "mean": 10.7}, "ballistic_conductance_1e15_S_m2": {"(001)": 0.577, "(100)": 0.76, "(110)": 0.759, "(101)": 0.703, "(111)": 0.729, "mean over all planes": 0.703}, "area_of_both_spins_per_A2": 28.6, "mean_speed_1e5_m_s": 10.1, "states_per_eV_and_atom": 0.256}}, "mean_rho_lambda": {"range_across_methods_as_percent_of_their_mean": 5.6, "over_copper's_in_the_same_functional": {"r²SCAN": 1.58, "PBEsol": 1.55, "RPBE": 1.53, "r²SCAN with spin–orbit coupling": 1.59, "LAK": 1.6, "TASK": 1.59, "HSE06": 1.62}}, "sheets_in_r²SCAN_at_0_K_with_at_least_1_percent_of_the_area": [{"copies": 1, "form": "open", "percent_of_the_area": 80.0, "mean_speed_1e5_m_s": 8.47}, {"copies": 4, "form": "closed, around holes", "percent_of_the_area": 17.0, "mean_speed_1e5_m_s": 8.46}, {"copies": 1, "form": "closed, around electrons", "percent_of_the_area": 2.2, "mean_speed_1e5_m_s": 5.23}], "percent_of_the_projected_states_within_0.1_eV_of_the_Fermi_level_in_r²SCAN": {"Cu s": 4, "Cu p": 6, "Cu d": 33, "As s": 3, "As p": 54}, "notes_on_the_results": {"doubts": ["In HSE06 the program warned of a possible lower state, with a gap or unpaired spins, though true metals can get that warning too. A search of the primitive cell found none."]}, "run_times": ["r²SCAN relaxation of the crystal, with a search for lower electronic states, in the DFT code (6 atoms): 47 s on 32 vCPUs (AMD EPYC).", "PBEsol relaxation of the crystal, with a search for lower electronic states, in the DFT code (6 atoms): 41 s on 32 vCPUs (Intel Xeon).", "RPBE relaxation of the crystal, with a search for lower electronic states, in the DFT code (6 atoms): 33 s on 32 vCPUs (AMD EPYC).", "r²SCAN Fermi surface, in the DFT code (6 atoms): 13 s on 16 vCPUs (AMD EPYC).", "PBEsol Fermi surface, in the DFT code (6 atoms): 14 s on 16 vCPUs (Intel Xeon).", "RPBE Fermi surface, in the DFT code (6 atoms): 8 s on 16 vCPUs (AMD EPYC).", "r²SCAN with spin–orbit coupling Fermi surface, in the DFT code (6 atoms): 27 s on 16 vCPUs (AMD EPYC).", "LAK Fermi surface, in the DFT code (6 atoms): 17 s on 16 vCPUs (Intel Xeon 6975P-C).", "TASK Fermi surface, in the DFT code (6 atoms): 16 s on 16 vCPUs (Intel Xeon 6975P-C).", "HSE06 Fermi surface, in the DFT code (6 atoms): 45 s on 16 vCPUs (Intel Xeon).", "HSE06 Fermi surface after a search for lower electronic states, in the DFT code (6 atoms): 132 s on 16 vCPUs (AMD EPYC)."]}